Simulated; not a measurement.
{"material": "Cmcm TiSi₂(010) on P4₂/nmc HfO₂(001)", "family": "metals on semiconductors and insulators", "design": {"substrate": "HfO2 P4_2/nmc", "film": "TiSi2 Cmcm", "fit": 1}, "method": "One abrupt interface between two stoichiometric slabs in vacuum, at 0 K, with the film strained to the substrate. Indices are on the axes of each space group's standard setting. Each crystal was relaxed beforehand in r²SCAN+rVV10 in VASP. The learned potential PET-MAD ranked its faces and endings, and with D3 chose the arrangement, and but for magnetic metals and some other magnets set the film's thinning and inner displacements and each slab's far face, which DFT holds as they are. r²SCAN+rVV10 in our DFT code (PAW, 480 eV, dipole correction) relaxed up to 6 Å on each side of the interface, and the same atoms of each slab alone, for up to three pairs of endings. The values are those of the pair with the highest work of separation less the cost of its two cuts, which is the potential's less what the bare slabs gain in DFT. Band edges are those of the unstrained bulk crystals in HSE06, plus any spin–orbit shift from r²SCAN in VASP, lined up by the atoms' potentials in each slab's middle, and followed to the interface along any field there.", "check_against_measurements": {"summary": "The barriers were compared with published measurements on 249 pairs, whatever face was measured and with a pair's two barriers related by its measured gap, and were 0.45 eV off for electrons and 0.53 for holes (root mean square), with the largest misses on wide gaps. Their differences between two substrates under one metal beat predicting none, though for electrons only narrowly without the gaps of over 5 eV, but those between two metals on one substrate didn't: they were 0.44 eV off against 0.38, though 70% of those measured at 0.2 eV or more had the right sign. The works were compared with those of 62 pairs, mostly from liquid drops on ceramics or glass and then raised by 28% (the median by which the solid metals' calculated surface energies exceed their liquids' measured surface tensions), and were 0.76 J/m² too high on average, most of all on nitrides, SiC and diamond, and their differences were worse than predicting none (1.04 against 0.54 J/m²). The dipole is unchecked. Where two metals' barriers were calculated to differ by 0.65 eV or more, the measured difference was typically a third of that, so a ranking of metals is the calculation's, and may not hold in real contacts. The 25 electron barriers that were calculated at 0.6 eV or less, with 1.5 eV or more for holes, were 0.5 eV too low on average. About a fifth of the library was added after this comparison: most of its magnets, ordered alloys and semimetals, every crystal of over 24 atoms, and those with Pr, Nd or a noble gas. Eleven electron barriers with those metals, seven of them Cr's, were then 0.77 eV off, or 0.43 without Cr on BN, which was 2.2 eV too low. Three more were stopped unfinished.", "properties": {"electron barrier": {"bar": "missed, with an error in a change of substrate of 0.63 eV, against a bar of 0.40 and 1.31 for predicting no change", "least_change_taken_as_resolved": "0.65 eV"}, "hole barrier": {"bar": "missed, with an error in a change of substrate of 0.80 eV, against a bar of 0.40 and 1.71 for predicting no change", "least_change_taken_as_resolved": "0.8 eV"}}, "failed": {"a barrier's change between two metals on one substrate": "an error of 0.44 eV, against a bar of 0.40 and 0.38 for predicting no change", "work of separation": "an error in a change of 1.04 J/m², against a bar of 0.45 and 0.54 for predicting no change"}}, "known_limit": "Against measurements of liquid metals on crystals with a gap, this method's works of separation did worse than predicting no change. They are those of ideal, clean faces, and can be many times the measured ones, above all on diamond, SiC and nitrides.", "warnings": ["Nothing tests how far the two crystals would react in time, or whether this interface could be grown. Other faces, endings or oxygen contents can give very different values."], "substrate": {"formula": "HfO2", "space_group": "P4_2/nmc", "lattice_lengths_A": [3.564, 3.564, 5.152], "face": "(001)", "cells_in_the_ending": 1, "outer_planes_before_relaxing": "O, Hf at 1.0 Å, O at 2.1 Å, O at 2.6 Å", "on_the_relaxed_bare_face": "each element's outermost atom lies at a depth of 0.0 Å for O and 0.9 Å for Hf", "hse06_gap_eV": 6.3, "r2scan_rvv10_gap_without_spin_orbit_coupling_eV": 5.16, "spin_orbit_coupling_included": true, "bare_ionisation_energy_eV": 9.08, "bare_electron_affinity_eV": 2.77}, "film": {"formula": "TiSi2", "space_group": "Cmcm", "lattice_lengths_A": [3.522, 13.501, 3.563], "face": "(010)", "cells_in_the_ending": 1, "outer_planes_before_relaxing": "Ti, Si at 0.6 Å, Si at 2.2 Å, Ti at 2.8 Å", "on_the_relaxed_bare_face": "each element's outermost atom lies at a depth of 0.0 Å for Ti and 0.2 Å for Si", "note": "The lattice lengths are the unstrained crystal's, and the bare levels the strained film's.", "bare_work_function_eV": 3.7}, "fit": "1 cell of TiSi₂(010) on 1 of HfO₂(001), with [100] along [100], in 12.7 Å² and 33 atoms; the film is strained by +1.2% and +0.0% in the plane and −0.3% along its normal", "values": {"electron_barrier_eV": 1.1, "hole_barrier_eV": 5.2, "work_of_separation_J_per_m2": 2.42, "shortest_distance_across_A": 1.96, "interface_dipole_eV": -0.18}, "standard_errors": {}, "definitions": {"electron_barrier_eV": "The substrate's conduction edge less the Fermi level.", "hole_barrier_eV": "The Fermi level less the substrate's valence edge.", "work_of_separation_J_per_m2": "The energy to part the interface into two relaxed slabs, with the film still strained.", "shortest_distance_across_A": "The shortest distance between an atom of the substrate and one of the film.", "interface_dipole_eV": "How far joining raises the film's levels against the substrate's, from where a common vacuum level puts them."}, "search": ["the learned potential PET-MAD, with D3's dispersion, relaxed 40 placings of 3 pairs of endings, and has a work of separation of 2.57 J/m² for this one", "HfO₂ ends, before relaxing and in one cell of its face, in O, Hf at 1.0 Å, O at 2.1 Å, O at 2.6 Å", "TiSi₂ ends, before relaxing and in one cell of its face, in Ti, Si at 0.6 Å, Si at 2.2 Å, Ti at 2.8 Å"], "other_endings": ["in the same DFT with TiSi₂ ending in Si₂, Ti at 2.0 Å, Si at 2.6 Å, which ranks 0.61 J/m² behind: electron barrier 1.32 eV, hole barrier 4.98 eV, dipole +1.20 eV and work of separation 1.81 J/m², with a bare work function of 5.30 eV for TiSi₂ and Si–O nearest across (its joined cell's furthest atom, of O, moved 0.50 Å)", "in the same DFT with TiSi₂ ending in Si, Ti at 0.6 Å, Si₂ at 2.6 Å, which ranks 0.72 J/m² behind: electron barrier 1.94 eV, hole barrier 4.37 eV, dipole −0.48 eV and work of separation 1.61 J/m², with a bare work function of 4.23 eV for TiSi₂ and Ti–O nearest across (its joined cell's furthest atom, of Si, moved 0.31 Å)"], "bonding": "shortest distance across 1.96 Å (Ti–O, the film's atom first); contacts within 1.17 times their covalent radii and 0.7 Å of both atoms' shortest: Ti–O 7.9 per nm² at 1.96 Å", "structure": {"cell_A": [[3.564, 0.0, 0.0], [0.0, 3.564, 0.0], [0.0, 0.0, 44.8]], "symbols": "O Hf O O Hf O O Hf O O Hf O O Hf O O Hf O O Hf O Si Si Ti Si Si Ti Si Si Ti Si Si Ti", "substrate_atoms": 21, "positions_from_the_learned_potential_A": [[1.76, 0.01, 7.03], [1.76, 1.79, 7.97], [3.54, 1.79, 8.9], [1.76, 0.01, 9.63], [3.54, 0.0, 10.61], [3.56, 1.78, 11.61], [1.78, 0.0, 12.2], [1.78, 1.78, 13.22], [0.0, 1.78, 14.26], [1.78, 0.0, 14.76], [0.0, 0.0, 15.79], [0.0, 1.78, 16.83], [1.78, 0.0, 17.33], [1.78, 1.78, 18.37], [0.0, 1.83, 19.44], [1.77, 0.05, 19.98], [3.56, 0.02, 20.94], [3.28, 1.81, 21.98], [1.47, 0.03, 22.69], [1.66, 1.81, 23.58], [3.42, 1.85, 24.53], [3.43, 0.08, 37.77], [1.65, 1.86, 37.76], [1.64, 0.08, 35.75], [3.43, 1.86, 35.28], [3.43, 0.08, 33.65], [1.65, 1.86, 33.05], [1.65, 0.08, 31.1], [3.43, 1.86, 31.07], [3.43, 0.08, 29.12], [1.65, 1.86, 28.51], [1.65, 0.08, 26.87], [3.43, 1.86, 26.5]], "relaxed_positions_A": [[1.76, 0.01, 7.03], [1.76, 1.79, 7.97], [3.54, 1.79, 8.9], [1.76, 0.01, 9.63], [3.54, 0.0, 10.61], [3.56, 1.78, 11.61], [1.78, 0.0, 12.2], [1.78, 1.78, 13.22], [0.0, 1.78, 14.26], [1.78, 0.0, 14.76], [0.0, 0.0, 15.79], [0.0, 1.78, 16.83], [1.78, 0.0, 17.33], [1.78, 1.78, 18.37], [-0.0, 1.8, 19.38], [1.77, 0.02, 19.97], [3.57, 0.03, 20.97], [3.43, 1.81, 21.94], [1.63, 0.03, 22.67], [1.67, 1.81, 23.6], [3.45, 1.85, 24.47], [3.45, 0.06, 37.79], [1.66, 1.84, 37.78], [1.66, 0.06, 35.76], [3.44, 1.84, 35.29], [3.44, 0.06, 33.67], [1.66, 1.84, 33.06], [1.66, 0.06, 31.09], [3.44, 1.84, 31.08], [3.44, 0.06, 29.12], [1.66, 1.84, 28.46], [1.66, 0.06, 26.83], [3.44, 1.84, 26.43]], "largest_force_eV_per_A": 0.041}, "run_times": ["structure search with the learned potential PET-MAD and D3 (33 atoms): 134 s on 16 vCPUs (AMD EPYC).", "r²SCAN+rVV10 potentials and edges of a bulk crystal in our DFT code (6 atoms): 4 s on 16 vCPUs (AMD EPYC).", "HSE06 band edges of a bulk crystal in our DFT code (6 atoms): 7 s on 16 vCPUs (AMD EPYC).", "r²SCAN+rVV10 relaxation of a slab in our DFT code, 7 runs (12 to 33 atoms): 28 to 184 s each on 16 vCPUs (AMD EPYC).", "r²SCAN+rVV10 single point of a slab in our DFT code, 7 runs (12 to 33 atoms): 8 to 78 s each on 16 vCPUs (AMD EPYC, Intel Xeon)."]}